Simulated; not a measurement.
{"formula": "Ca2AuGe2Si", "space_group": "Fmmm", "property": "plasma frequency and Fermi velocity", "method": {"name": "r²SCAN", "program": "The DFT code and BoltzTraP2 26.3.1", "known_error": "In our tests on 28 metals, its plasma frequencies missed the measured ones by 13% in the median and were mostly too high, most of all in the magnets Fe and FeSn, at 1.7 and 2.6 times the measured."}, "notes": ["BoltzTraP2 interpolated the bands from 152 irreducible k-points. The sums over the Fermi surface are at 300 K, without spin–orbit coupling. The plasma frequency is Drude's, unscreened. All electrons are taken to have one mean free path λ, which isn't calculated. Correlations that make electrons heavier are left out."], "structure": {"cell": {"a": 8.373, "b": 8.709, "c": 14.559}, "sites": [["Ca", "8f", 0.25, 0.25, 0.25], ["Ca", "8h", 0, 0.2508, 0], ["Au", "8i", 0, 0, 0.3285], ["Ge", "16n", 0.2549, 0, 0.4166], ["Si", "8i", 0, 0, 0.1649]], "relaxed_in": "r²SCAN", "starting_structure": "a guess, made by putting other elements into a known structure and scaling its cell"}, "values": {"plasma_frequency_eV": 2.05, "rms_fermi_velocity_1e5_m_per_s": 5.07, "resistivity_times_mean_free_path_1e-16_ohm_m2": 61.4, "lowest_plasma_frequency_eV": 1.64, "highest_plasma_frequency_eV": 2.23, "resistivity_times_mean_free_path_along_best_axis_1e-16_ohm_m2": 49.4, "resistivity_times_mean_free_path_along_worst_axis_1e-16_ohm_m2": 102}, "ground_state": {"method": "r²SCAN", "program": "dft", "energy_above_hull_meV_per_atom": 5, "magnetic_order": "none"}, "notes_on_the_results": {"notes": ["The plasma frequency is 2.23 eV along a, 2.22 along c and 1.64 along b, with a root mean square of 2.05. On their own k-mesh, these sums have 0.14 states per eV and atom at the Fermi level.", "The resistivity times λ is 49.4 × 10⁻¹⁶ Ω m² along c, 53.1 along a and 102 along b, with a harmonic mean of 61.4."]}, "run_times": {"this_property": ["r²SCAN single point with band energies, 3 runs (12 atoms, 192 k-points): from 12 s (bands at 62 k-points) to 39 s (bands at 320 k-points) on 16 vCPUs (AMD EPYC), summing to 76 s.", "BoltzTraP2, band interpolation and Boltzmann transport, 2 runs (12 atoms, 6 bands): 2 s (152 irreducible k-points) and 3 s (62 irreducible k-points) on 4 vCPUs (AMD EPYC).", "Together these used 21 vCPU-minutes."]}}